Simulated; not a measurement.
{"series": "Competing phases: perovskite SrMO₃ with 2 Ca for Sr in 8 formula units, with its cations in a quasi-random order, stress-free", "what_changes": "M", "about": "These values are gathered from the members' own records, and the series may have further members that aren't given here. A pair of members is compared in the methods that have both. The methods disagree on it if two put it in opposite orders, each by more than any stated margin, and it's otherwise too close to tell if one is within that margin. Signs are counted likewise. A percentage is null where the mean size is within the margin. Agreement between methods doesn't show that they're right.", "quantities": [{"quantity": "its energy over the compounds into which it could split, in meV per formula unit", "methods_and_checks": ["DFT in VASP at 0 K, in small ordered cells, from structures that the learned potential PET-MAD proposed. Each functional has its own relaxations, but for HSE06, which is on the r²SCAN+rVV10 structures. For such cells it has no check against measurements. A doped cell is one arrangement in one shape of cell, either of which can decide the sign of a change."], "members": [{"member": "Hf", "note": "As the cell repeats, its added Ca atoms form endless rows of sites under 4 Å apart.", "r²SCAN+rVV10": 41.6, "PBEsol": 35.4, "LDA": 37.8, "HSE06": 37.8}, {"member": "Ti", "note": "As the cell repeats, its added Ca atoms form endless rows of sites under 4 Å apart. ", "r²SCAN+rVV10": 54.9, "PBEsol": 46.9, "LDA": 55.1, "HSE06": 49.8}, {"member": "Zr", "note": "As the cell repeats, its added Ca atoms form endless rows of sites under 4 Å apart.", "r²SCAN+rVV10": 38.2, "PBEsol": 32.8, "LDA": 35.0, "HSE06": 34.9}], "agreement": {"margin": 1.5, "all methods": {"on_each_member's_sign": {"agree": 3, "disagree": 0}, "on_each_pair's_order": {"agree": 3, "disagree": 0}}, "PBEsol against r²SCAN+rVV10": {"on_each_member's_sign": {"agree": 3, "disagree": 0}, "on_each_pair's_order": {"agree": 3, "disagree": 0}, "mean_difference": -6.53, "mean_absolute_difference_as_percent_of_the_mean_size": 14.6, "mean_absolute_difference_in_changes_between_members_as_percent_of_their_mean_size": 15.6}, "LDA against r²SCAN+rVV10": {"on_each_member's_sign": {"agree": 3, "disagree": 0}, "on_each_pair's_order": {"agree": 3, "disagree": 0}, "mean_difference": -2.27, "mean_absolute_difference_as_percent_of_the_mean_size": 5.3, "mean_absolute_difference_in_changes_between_members_as_percent_of_their_mean_size": 24.0}, "HSE06 against r²SCAN+rVV10": {"on_each_member's_sign": {"agree": 3, "disagree": 0}, "on_each_pair's_order": {"agree": 3, "disagree": 0}, "mean_difference": -4.07, "mean_absolute_difference_as_percent_of_the_mean_size": 9.1, "mean_absolute_difference_in_changes_between_members_as_percent_of_their_mean_size": 10.8}}}]}